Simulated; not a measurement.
{"formula": "Y9AlSi3S21", "space_group": "R3", "property": "effective masses", "method": {"name": "r²SCAN without spin–orbit coupling or phonons, as the bare bands' conductivity masses, averaged over each edge's carriers at 300 K", "program": "The DFT code and BoltzTraP2 26.3.1", "known_error": "We have no test on bands as narrow as its holes', whose masses depend strongly on the functional, and whose real carriers often hop as small polarons, while in our tests the electrons' masses of 12 semiconductors were 8% off HSE06's."}, "notes": ["A carrier's mass is the harmonic mean over directions.", "The distance to the next band is the least at one k-point, among the states within 0.1 eV of the edge.", "A density-of-states mass gives the effective density of states at 300 K, and can lie under the conductivity mass where a band isn't parabolic.", "Spin–orbit coupling splits a degenerate valence top, and can make the holes' density-of-states mass lighter.", "The calculated cell is nearly 3 copies of a smaller one. That folds the bands, so the next band can be the same one, brought from another wavevector.", "The remaining notes are on the crystal's structure and ground state.", "The gap in r²SCAN is typically 20 to 30% too narrow, by our tests."], "structure": {"cell": {"a": 16.949, "c": 17.225}, "sites": [["Y", "9b", 0.0259, 0.8309, 0.0024], ["Y", "9b", 0.0294, 0.8426, 0.6667], ["Y", "9b", 0.0327, 0.834, 0.3244], ["Y", "9b", 0.1647, 0.47, 0.4918], ["Y", "9b", 0.1675, 0.4692, 0.1673], ["Y", "9b", 0.1752, 0.4799, 0.8342], ["Al", "3a", 0, 0, 0.3993], ["Al", "3a", 0, 0, 0.8994], ["Si", "9b", 0.0009, 0.3303, 0.0259], ["Si", "9b", 0.0044, 0.6709, 0.526], ["S", "9b", 0.0051, 0.3353, 0.9038], ["S", "9b", 0.0064, 0.6695, 0.4038], ["S", "9b", 0.0117, 0.4553, 0.4081], ["S", "9b", 0.0185, 0.8877, 0.8212], ["S", "9b", 0.0186, 0.8907, 0.4736], ["S", "9b", 0.0204, 0.8798, 0.153], ["S", "9b", 0.022, 0.4554, 0.0745], ["S", "9b", 0.023, 0.4605, 0.7428], ["S", "9b", 0.1194, 0.7709, 0.9097], ["S", "9b", 0.1254, 0.7661, 0.2403], ["S", "9b", 0.1259, 0.7777, 0.5756], ["S", "9b", 0.1265, 0.0153, 0.9742], ["S", "9b", 0.1321, 0.022, 0.3213], ["S", "9b", 0.1412, 0.0204, 0.6519]], "relaxed_in": "r²SCAN", "starting_structure": "a guess, made by putting other elements into another crystal's structure, and relaxing or resizing it with learned potentials"}, "values": {"electron_mass_mₑ": 0.98, "electron_masses_by_direction_mₑ": {"in the ab plane": 1.0, "along c": 0.89}, "electron_density_of_states_mass_mₑ": 1.4, "effective_density_of_conduction_states_at_300_K_per_cm3": 4.1e+19, "distance_to_the_next_conduction_band_eV": 0.13, "hole_mass_mₑ": 6.3, "hole_masses_by_direction_mₑ": {"in the ab plane": 5.6, "along c": 8.3}, "hole_density_of_states_mass_mₑ": 4.9, "effective_density_of_valence_states_at_300_K_per_cm3": 2.7e+20, "distance_to_the_next_valence_band_eV": 0.0}, "ground_state": {"method": "r²SCAN", "program": "dft", "energy_above_hull_meV_per_atom": 0, "magnetic_order": "none"}, "notes_on_the_results": {"notes": ["Two bands meet at the valence top, to within 5 meV."]}, "run_times": {"this_property": ["r²SCAN single point with band energies, 6 runs (68 atoms, 2×2×2 k-mesh): from 20 s (bands at 1 k-point) to 25 min (bands at 320 k-points) on 16 vCPUs, summing to 54 min.", "BoltzTraP2, band interpolation and Boltzmann transport (68 atoms, 14 bands, 343 irreducible k-points): 4 s on 4 vCPUs (AMD EPYC).", "Together these used 14 vCPU-hours."]}}